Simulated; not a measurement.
{"formula": "Ni5SbP", "space_group": "P4/mmm", "property": "phonon-limited electrical resistivity", "method": {"name": "An attempt at harmonic phonons and their coupling to the electrons by linear response in r²SCAN, without spin–orbit coupling, and then at the Boltzmann equation, whose result our own script scales to the converged plasma energy", "program": "dft", "known_error": "In our tests it gave 0.35 to 1.6 times the measured resistivities of 37 compounds, and typically 0.85 times."}, "notes": ["The DFT code relaxed the crystal again in r²SCAN, where its volume is the same. Linear response gave its harmonic phonons and their coupling to the electrons, on a mesh that stands for a supercell 11 Å wide. The electrons' smearing of 0.4 eV, with which the phonons were calculated, can hide a weak charge-density wave. For the sums over the Fermi surface, the phonons and their coupling were interpolated onto a much denser mesh."], "caution": "Some of these results are doubtful; see the notes after them.", "values": {"resistivity_300K_microohm_cm": null}, "structure": {"cell": {"a": 3.68, "c": 6.286}, "sites": [["Ni", "1a", 0, 0, 0], ["Ni", "4i", 0, 0.5, 0.2975], ["Sb", "1c", 0.5, 0.5, 0], ["P", "1b", 0, 0, 0.5]], "relaxed_in": "r²SCAN", "starting_structure": "a guess, made by putting other elements into another crystal's structure, and relaxing or resizing it with learned potentials"}, "ground_state": {"method": "r²SCAN", "program": "dft", "energy_above_hull_meV_per_atom": 5, "magnetic_order": "ferromagnetic", "kind_of_order_is_decided_in_this_method": false}, "notes_on_the_results": {"notes": ["No value is given. The ground state has moments, which a run in PBEsol didn't keep, and this calculation is of the crystal without them.", "The run's numbers follow all the same. They may be far off.", "By the Boltzmann equation, phonons give a perfect crystal 24.8 μΩ cm at 300 K, as the inverse of its mean conductivity. It is 24.9 in the plane of a and b, and 24.6 along c.", "Carriers, in r²SCAN: a plasma energy of 4.30 eV, 0.91 states per eV per atom at the Fermi level, and a root mean square speed of 0.31 × 10⁶ m/s. The plasma energy is a root mean square over directions. It is 4.30 in the plane of a and b, and 4.29 along c. The density of states is averaged over much less than 0.1 eV, and a mean over that range differs from it.", "Scattering: λ = 0.40, and λ_tr = 0.45 with each collision counted by how much it turns the current. Half of λ_tr comes from phonons under 17.3 meV. The lifetime, by Drude's formula, is 10.7 fs.", "In μΩ cm, the resistivity is 1207 λ_tr over the square of the plasma energy in eV, times 0.95 for how fully 300 K excites the phonons, and times 0.88 for the rest: the current favours the states that scatter least, and the bands change within kT of the Fermi level. With only the temperature and the phonons' excitation changed, as in Ziman's formula, it rises by 0.368% per K at 300 K, and falls to 3.73 μΩ cm at 77 K, where that formula errs high. Half of the resistivity at 77 K comes from phonons under 14.3 meV.", "The mean free path, weighted by the current, is 5.08 nm. A square wire 8 nm wide along a, the best of three directions at right angles, would have 36.8 μΩ cm, if its walls scatter every electron diffusely. Wires in other directions may differ: in our two tests on cubic metals, they gave up to 7% more in NiAl, and about twice as much in ReO₃.", "By Drude's formula, the resistivity is scaled from the plasma energy on the Fermi surface's mesh to the converged one. The mean free path isn't scaled, and its change with the mesh isn't given. With an eighth of the points on the mesh for the Fermi surface, the resistivity comes out within 1%, and the wire's differs by 1%. The full mesh's density of states is within 3% of the converged one. The phonons' own mesh wasn't refined. At q = (0.5, 0, 0), q = (0.5, 0, 0.5), q = (0.5, 0.5, 0) and q = (0.5, 0.5, 0.5) in the reciprocal axes of the cell that is given, where a distortion would double the primitive cell, the phonons are merely interpolated, so an instability there could be missed.", "The Fermi level lies on a narrow peak, where the density of states is 38% above its mean over about 0.2 eV either way. The smeared phonons don't feel that peak, and scattering would wash it out, so λ may be too high. Spin fluctuations are left out, and if they are strong here they would add to the resistivity.", "The remaining notes are on the crystal's structure and ground state.", "The magnetic order is undecided, since the lowest states are too close to rank with confidence. DFT often gives a metal weak moments that the real one lacks, so this one's may not be real."]}, "run_times": {"this_property": ["r²SCAN single point, 2 runs (7 atoms): 6 s (100 k-points) and 13 s (980 k-points) on 4 vCPUs (Intel Xeon).", "r²SCAN relaxation (7 atoms, 400 k-points, 2 steps): 11 s on 4 vCPUs (Intel Xeon).", "r²SCAN DFPT electron–phonon coupling with its ground state, Boltzmann resistivity and Eliashberg equations (7 atoms, 486 k-points, 18-point q-mesh, 9,216-point fine k- and q-mesh): 15 min on 60 vCPUs (Intel Xeon).", "Together these used 15 vCPU-hours."]}}